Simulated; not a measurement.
{"film": "amorphous In–Ga–Zn oxide (In:Ga:Zn = 5:1:6)", "defect": "an oxygen vacancy", "series": "Oxygen vacancies in amorphous In–Ga–Zn oxide (In:Ga:Zn = 5:1:6), from site to site", "method": "Plane-wave PAW DFT in our DFT code, at the one k-point (¼, ¼, ¼) and at the film's own fixed lattice. r²SCAN found the structures, with the middle of a smooth cutoff at 330 eV in the searches and then at 540 eV. HSE06, DD-PBE0 and HISS are single points at those structures, at 510 eV. DD-PBE0 has 1/ε∞ = 0.256 of exact exchange, by the film's calculated ε∞, and HISS is a double range-separated hybrid. An even number of electrons was relaxed without spin, and then tested for a lower magnetic state in r²SCAN, but in the hybrids only at saddles with a narrow gap. \"HSE06, relaxed\" is no single point, but has each structure converged again in HSE06. At each charge DFT relaxed starting structures about the site, and for a full shell that stayed there a learned potential proposed more. The lowest form at the site was taken, which needn't be the lowest in the cell. Where hops were searched, it then settled, step by step, into any lower minimum that it reaches with its electrons kept, either over less than 0.2 eV or, if that minimum is no hop away, by a way no higher than its lowest hop. Values are for the settled form unless they say otherwise. A vacancy lies at that O site of the perfect film which is left over when all O are matched to those by the least movement, so it can move while trapped electrons stay on some of the same metals. An ionised one often settles at another site, and its main level then includes that move. Annealing, which wasn't done, would let an ionised one find lower sites and the glass close up further about it, and so raise its levels. A hop moves an O or H by over 1.5 Å to another site, or changes what an H is bonded to. It keeps any trapped electrons at every minimum and saddle on its way, and in r²SCAN has a barrier back of at least 0.15 eV. Its barrier is r²SCAN's highest saddle over the start, with no zero-point energy or correction for images. Where it has several, those within 0.1 eV of that one were tested too, and some lower ones, as where its prefactor is large. Its rate adds the waiting time over any of them that lengthens the wait by a quarter or more in some method. An untested one may still be the slowest. A rate is along that one way, and counts no time in any minimum but the start. A hop's end may fall further. A single hop may be undone, so these aren't the activation energies of diffusion. Climbing-image nudged elastic bands (NEBs) ran towards the likeliest neighbouring minima. A saddle was sought at each hump, and any that converged was relaxed down both sides, until saddles, or NEBs with no hump, joined the two ends, or a few rounds had run. The lowest hops found are given, with each sort of end in turn. Rates are from harmonic transition-state theory with quantum modes and no thermal expansion, times Skodje and Truhlar's tunnelling factor for a parabolic barrier. A prefactor is one saddle's rate divided by exp(−barrier/kT), so it includes the zero-point energy, which the barrier leaves out. Every method's rate has r²SCAN's prefactor, in which any other mode within 15 cm⁻¹ of zero counts as 15. The modes are the whole cell's, at the lower cutoff. Structures and charges are r²SCAN's. In, Ga and Zn count as bonded to O within 2.65, 2.35 and 2.5 Å, and to H within 2.45, 2.2 and 2.25. A bond to O is broken or made if it passes that by 0.15 Å on both sides. Coordinates are in Å from the O, the vacant site, the H or the middle of two H.", "film's_making": "The film is modelled by 7 cubic, periodic and stoichiometric cells of 162 atoms, with no surface and no hydrogen of their own. A learned potential cooled each from a melt, at 10 K/ps from 1,900 to 700 K, at no pressure. 1 more of this film's cells was dropped for beginning to crystallise. r²SCAN relaxed the cells to zero pressure, though a cube keeps a shear stress of about 1 GPa, and aged them: it put a vacancy (neutral, and +2) or a proton at each O, or a hydride beside each metal atom, relaxed, undid that and relaxed again, and kept any form that was over 0.04 eV lower with no O–O or metal–metal bond. A wider search can still find lower ones. A sputtered or ALD film isn't made so, and its structure may differ.", "known_errors": "At 34 sites r²SCAN's search was repeated with twice the effort and another seed. Of their 50 lowest barriers, 37 stayed within 0.05 eV. The rest moved by a median of 24%, and three several-fold, mostly as the defect began in another form. At the full cutoff and with opposite finite differences, 12 hops' r²SCAN prefactors moved by 0.08 of a decade (root mean square; 20%), but the harmonic approximation itself wasn't tested. Converged again in cells eight times as large, in r²SCAN at the lower cutoff, 61 barriers moved by 0.10 eV (root mean square; 12% of their mean), and most where the defect rearranges the film widely. Nine more had saddles whose filled level lay over r²SCAN's conduction edge or within 0.3 eV of it, and at least four of those ionised. Even with their electrons kept at the defect, the nine fell by 25% on average (17% in HSE06 at those structures), and two by over 75%. At the same structures, 31 r²SCAN barriers differed in VASP by 0.05 eV (root mean square; 6%). Against the RPA at the same structures, 36 barriers of defects with H were on average 12% lower in r²SCAN, and 7 to 8% in HSE06 and DD-PBE0, while HISS's scattered by 12%. For 24 of bare vacancies, the root mean square difference was 5% in HSE06 and DD-PBE0, 10% in r²SCAN and 14% in HISS. ", "lab_check": "We found no measured barrier or rate that is known to be this defect's, so these values are unchecked. Models of films' anneals and transistors' drift that were built on like calculations have missed their tests against measurements.", "cell": {"atoms": "In30 Ga6 Zn36 O90", "side_Å": 12.75, "film's_density_g/cm³": 6.14}, "site": "cell 6, site 82 (InZn3), an O that was chosen at random, apart from its cell's others", "charges": [{"charge": "+2", "start": {"vacant_O_site_in_the_perfect_film": {"its_metals_(and_how_many_O_each_has)": "Zn at 1.98 Å (4 O), Zn at 2.08 Å (4 O), In at 2.09 Å (5 O), Zn at 2.11 Å (4 O)", "Bader_charge_e": -1.27, "electron's_potential_energy_over_the_mean_at_O_eV": -0.67}}, "search": "13 relaxations at neighbouring places, 42 NEBs and 45 saddles", "hops": [{"hop": "the vacancy moves", "saddles_on_the_way": 1, "film's_change": {"furthest_move": "O by 2.06 Å", "move_over_0.5_Å": "1 O and 2 Zn", "bonds_broken": "1 Zn–O", "bonds_made": "2 Zn–O"}, "saddle": {"its_unstable_mode_moves_most": "O", "moving_O's_metals": "Zn at 1.93 Å (4 O), In at 1.99 Å (5 O)", "atoms_within_3.5_Å_of_the_moving_O_xyz": "O 0.00 0.00 0.00; Zn 0.15 -1.00 1.64; In -1.26 -0.34 -1.50; Zn -1.95 1.43 0.70; Zn 2.31 -1.15 -1.10; O 1.85 -0.19 2.23; O -2.30 1.45 -1.22; O -0.99 -0.05 2.92; O 3.03 0.61 -0.90; Zn 1.83 1.56 -2.19; O 0.33 0.67 -3.17; Zn 3.05 0.74 0.97; O -0.19 -2.93 1.70; O -2.79 -1.81 -0.69", "imaginary_wavenumber_cm⁻¹": 200}, "end": {"metals_about_the_emptied_site": "InZn2"}, "end_over_the_start_eV": {"r²SCAN": -0.79, "HSE06": -0.78, "DD-PBE0": -0.78, "HISS": -0.77, "HSE06, relaxed": -0.77}, "barrier_eV": {"r²SCAN": 0.28, "HSE06": 0.31, "DD-PBE0": 0.32, "HISS": 0.41, "HSE06, relaxed": 0.32}, "barrier's_range_across_methods": {"eV": 0.13, "percent_of_their_mean": 40}, "zero-point_change_eV": -0.05, "rates": {"100 °C": {"prefactor_THz": 52.0, "log10_of_the_rate_per_second": {"r²SCAN": 10.0, "HSE06": 9.5, "DD-PBE0": 9.4, "HISS": 8.2, "HSE06, relaxed": 9.4}, "range_in_decades": 1.8}, "250 °C": {"prefactor_THz": 44.0, "log10_of_the_rate_per_second": {"r²SCAN": 11.0, "HSE06": 10.7, "DD-PBE0": 10.6, "HISS": 9.7, "HSE06, relaxed": 10.6}, "range_in_decades": 1.3}, "400 °C": {"prefactor_THz": 41.0, "log10_of_the_rate_per_second": {"r²SCAN": 11.5, "HSE06": 11.3, "DD-PBE0": 11.2, "HISS": 10.6, "HSE06, relaxed": 11.2}, "range_in_decades": 1.0}}}, {"hop": "the vacancy moves", "saddles_on_the_way": 5, "at_the_highest": "a rearrangement on the way", "film's_change": {"furthest_move": "O by 3.17 Å", "move_over_0.5_Å": "11 O, 4 In and 8 Zn", "bonds_broken": "8 In–O and 7 Zn–O", "bonds_made": "5 In–O and 12 Zn–O"}, "saddle": {"its_unstable_mode_moves_most": "O", "moving_O's_metals": "In at 2.03 Å (4 O), In at 2.18 Å (6 O), Zn at 2.33 Å (4 O), Zn at 2.38 Å (4 O)", "atoms_within_3.5_Å_of_the_moving_O_xyz": "O 0.00 0.00 0.00; In -0.21 1.00 -1.75; In -0.35 -1.91 0.99; Zn 1.80 0.38 1.43; Zn -2.30 0.29 0.52; O -1.62 -0.59 2.16; O 1.83 -1.54 1.61; O -1.93 1.99 1.30; Zn -0.32 2.96 0.72; O -0.70 2.86 -1.17; O 0.64 -3.08 -0.48; Zn -0.97 1.10 2.85; O 0.88 1.40 2.75; Zn 2.35 -2.51 0.00", "imaginary_wavenumber_cm⁻¹": 98}, "end": {"metals_about_the_emptied_site": "In3Zn"}, "end_over_the_start_eV": {"r²SCAN": 0.0, "HSE06": -0.2, "DD-PBE0": -0.19, "HISS": -0.27, "HSE06, relaxed": -0.21}, "barrier_eV": {"r²SCAN": 1.28, "HSE06": 1.07, "DD-PBE0": 1.07, "HISS": 0.97, "HSE06, relaxed": 1.07}, "barrier's_range_across_methods": {"eV": 0.3, "percent_of_their_mean": 28}, "zero-point_change_eV": 0.04, "other_saddles_that_slow_it": [{"over_r²SCAN's_highest_eV": {"r²SCAN": -0.01, "HSE06": 0.16, "DD-PBE0": 0.16, "HISS": 0.29}, "imaginary_wavenumber_cm⁻¹": 70, "zero-point_change_eV": -0.01, "prefactor_THz": {"100 °C": 150.0, "250 °C": 160.0, "400 °C": 160.0}}, {"over_r²SCAN's_highest_eV": {"r²SCAN": -0.01, "HSE06": 0.26, "DD-PBE0": 0.27, "HISS": 0.48}, "imaginary_wavenumber_cm⁻¹": 72, "zero-point_change_eV": -0.01, "prefactor_THz": {"100 °C": 15.0, "250 °C": 16.0, "400 °C": 16.0}}, {"over_r²SCAN's_highest_eV": {"r²SCAN": -0.04, "HSE06": 0.0, "DD-PBE0": 0.0, "HISS": 0.02}, "imaginary_wavenumber_cm⁻¹": 62, "zero-point_change_eV": 0.04, "prefactor_THz": {"100 °C": 1.1, "250 °C": 1.3, "400 °C": 1.5}}], "rates": {"100 °C": {"prefactor_THz": 0.49, "log10_of_the_rate_per_second": {"r²SCAN": -5.6, "HSE06": -4.8, "DD-PBE0": -4.9, "HISS": -6.4, "HSE06, relaxed": -4.8}, "range_in_decades": 1.6}, "250 °C": {"prefactor_THz": 0.59, "log10_of_the_rate_per_second": {"r²SCAN": -0.6, "HSE06": 0.3, "DD-PBE0": 0.2, "HISS": -0.8, "HSE06, relaxed": 0.3}, "range_in_decades": 1.1}, "400 °C": {"prefactor_THz": 0.64, "log10_of_the_rate_per_second": {"r²SCAN": 2.2, "HSE06": 3.1, "DD-PBE0": 3.0, "HISS": 2.3, "HSE06, relaxed": 3.1}, "range_in_decades": 0.9}}, "notes": ["Its rates count the other saddles given too, while the barrier and the prefactor beside them are those of r²SCAN's highest alone. A height over it is from single points at both saddles, as the search left them, with spin tested only at a narrow gap. Relaxed HSE06 takes HSE06's."]}, {"hop": "the vacancy moves", "saddles_on_the_way": 4, "film's_change": {"furthest_move": "O by 2.65 Å", "move_over_0.5_Å": "4 O, 2 In and 7 Zn", "bonds_broken": "5 In–O and 3 Zn–O", "bonds_made": "4 In–O and 5 Zn–O"}, "saddle": {"its_unstable_mode_moves_most": "O", "moving_O's_metals": "Zn at 1.83 Å (3 O), Zn at 1.88 Å (3 O), In at 2.18 Å (6 O)", "atoms_within_3.5_Å_of_the_moving_O_xyz": "O 0.00 0.00 0.00; Zn 0.62 1.60 0.64; Zn 0.75 -1.37 -1.05; In -2.04 -0.69 -0.34; O -0.92 -2.02 -1.61; O -0.63 2.45 1.79; In 1.86 -1.20 2.32; O -2.47 0.77 -1.97; O -2.23 -1.87 1.51; O 2.42 -2.07 -0.82; O -3.20 0.62 0.95; O 2.24 2.47 0.94", "imaginary_wavenumber_cm⁻¹": 69}, "end": {"metals_about_the_emptied_site": "In2Zn2"}, "end_over_the_start_eV": {"r²SCAN": -0.75, "HSE06": -0.81, "DD-PBE0": -0.8, "HISS": -0.66, "HSE06, relaxed": -0.8}, "barrier_eV": {"r²SCAN": 1.35, "HSE06": 1.27, "DD-PBE0": 1.27, "HISS": 1.27, "HSE06, relaxed": 1.23}, "barrier's_range_across_methods": {"eV": 0.12, "percent_of_their_mean": 10}, "zero-point_change_eV": 0.02, "other_saddles_that_slow_it": [{"over_r²SCAN's_highest_eV": {"r²SCAN": -0.09, "HSE06": 0.06, "DD-PBE0": 0.07, "HISS": 0.18}, "imaginary_wavenumber_cm⁻¹": 72, "zero-point_change_eV": -0.01, "prefactor_THz": {"100 °C": 15.0, "250 °C": 16.0, "400 °C": 16.0}}], "rates": {"100 °C": {"prefactor_THz": 6.0, "log10_of_the_rate_per_second": {"r²SCAN": -5.5, "HSE06": -4.9, "DD-PBE0": -5.0, "HISS": -6.4, "HSE06, relaxed": -4.4}, "range_in_decades": 2.0}, "250 °C": {"prefactor_THz": 7.2, "log10_of_the_rate_per_second": {"r²SCAN": -0.2, "HSE06": 0.2, "DD-PBE0": 0.1, "HISS": -0.8, "HSE06, relaxed": 0.6}, "range_in_decades": 1.4}, "400 °C": {"prefactor_THz": 7.8, "log10_of_the_rate_per_second": {"r²SCAN": 2.7, "HSE06": 3.0, "DD-PBE0": 3.0, "HISS": 2.3, "HSE06, relaxed": 3.3}, "range_in_decades": 1.0}}, "notes": ["Its rates count the other saddle given too, while the barrier and the prefactor beside them are those of r²SCAN's highest alone. A height over it is from single points at both saddles, as the search left them, with spin tested only at a narrow gap. Relaxed HSE06 takes HSE06's."]}]}, {"charge": "0", "start": {"vacant_O_site_in_the_perfect_film": {"its_metals_(and_how_many_O_each_has)": "Zn at 1.98 Å (4 O), Zn at 2.08 Å (4 O), In at 2.09 Å (5 O), Zn at 2.11 Å (4 O)", "Bader_charge_e": -1.27, "electron's_potential_energy_over_the_mean_at_O_eV": -0.67}, "trapped_electrons": {"of_the_highest_filled_level": "In with 3 O has 20% (and gains 0.84 e), Zn with 3 O has 8% (and gains 0.19 e), Zn with 3 O has 7% (and gains 0.18 e)", "closest_of_those_metals": "In–Zn at 2.93 Å, against 3.36 in the perfect film"}}, "search": "14 relaxations at neighbouring places, 17 NEBs and 21 saddles", "ionising": "It can give electrons to the conduction band. In r²SCAN the lowest such way found has its top 0.91 eV over the start. That is only an upper bound, and has no rate, since the band lies well over its true edge at this k-point. That way is lower than any hop that was found at this charge, so in r²SCAN it would probably ionise first.", "hops": [{"hop": "the vacancy moves", "saddles_on_the_way": 2, "at_the_highest": "a rearrangement on the way", "film's_change": {"furthest_move": "O by 3.17 Å", "move_over_0.5_Å": "1 O, 2 Zn and 2 In", "bonds_broken": "3 In–O and 1 Zn–O", "bonds_made": "1 In–O and 4 Zn–O"}, "saddle": {"its_unstable_mode_moves_most": "O", "moving_O's_metals": "In at 2.07 Å (5 O), In at 2.11 Å (6 O), In at 2.14 Å (5 O)", "atoms_within_3.5_Å_of_the_moving_O_xyz": "O 0.00 0.00 0.00; In -1.40 1.39 0.62; In 1.76 -0.36 1.11; In -0.22 -2.01 -0.71; O 1.65 -2.29 0.31; O -0.84 -1.07 -2.57; O -0.40 2.85 -0.56; O 1.50 1.67 2.03; O 0.49 -1.18 2.82; O -1.81 -2.47 0.56; In 0.58 0.33 -3.12; O 3.21 0.38 -0.53; Zn 1.15 3.13 0.69; O -2.60 0.47 2.20; In -1.68 -1.58 2.62", "imaginary_wavenumber_cm⁻¹": 67}, "end": {"trapped_electrons": {"of_the_highest_filled_level": "In with 3 O has 19% (and gains 0.66 e), In with 5 O has 9% (and gains 0.28 e)", "closest_of_those_metals": "In–In at 3.11 Å, against 3.48 in the perfect film"}, "metals_about_the_emptied_site": "In4"}, "end_over_the_start_eV": {"r²SCAN": -0.26, "HSE06": -0.34, "DD-PBE0": -0.32, "HISS": -0.23, "HSE06, relaxed": -0.33}, "barrier_eV": {"r²SCAN": 0.92, "HSE06": 0.96, "DD-PBE0": 0.98, "HISS": 1.19, "HSE06, relaxed": 0.94}, "barrier's_range_across_methods": {"eV": 0.26, "percent_of_their_mean": 26}, "zero-point_change_eV": -0.08, "other_saddles_that_slow_it": [{"over_r²SCAN's_highest_eV": {"r²SCAN": -0.17, "HSE06": -0.03, "DD-PBE0": 0.03, "HISS": 0.13}, "imaginary_wavenumber_cm⁻¹": 96, "zero-point_change_eV": -0.04, "prefactor_THz": {"100 °C": 9.8, "250 °C": 8.3, "400 °C": 7.7}}], "rates": {"100 °C": {"prefactor_THz": 110.0, "log10_of_the_rate_per_second": {"DD-PBE0": -0.6}}, "250 °C": {"prefactor_THz": 84.0, "log10_of_the_rate_per_second": {"DD-PBE0": 3.2}}, "400 °C": {"prefactor_THz": 74.0, "log10_of_the_rate_per_second": {"DD-PBE0": 5.4}}}, "notes": ["Its rates count the other saddle given too, while the barrier and the prefactor beside them are those of r²SCAN's highest alone. A height over it is from single points at both saddles, as the search left them, with spin tested only at a narrow gap.", "It has no rate in r²SCAN, HSE06, HISS and relaxed HSE06, where at another of its saddles the highest filled level lies over the conduction edge or within 0.3 eV of it."]}], "notes": ["Its first way out only rearranged the O about it, while its electrons stayed on the same two metals. The search went on past such minima, and counted them as its own site."]}], "note_on_the_runs": "A run of rough relaxations has up to four, with the time of all and the steps of the longest.", "run_times": ["rough r²SCAN relaxations of a search, in our DFT code, 8 runs (161 atoms): 84 to 462 s each on 8 vCPUs (AMD EPYC).", "rough r²SCAN bands, with their saddles and descents, in our DFT code, 58 runs (161 atoms): 147 to 1,720 s each on 8 vCPUs (AMD EPYC).", "r²SCAN saddle search and single point, in our DFT code, 5 runs (161 atoms): 218 to 246 s each on 8 vCPUs (AMD EPYC).", "single points in HSE06, DD-PBE0, HISS, with the search for lower states, in our DFT code, 2 runs (161 atoms): 38 to 42 s each on one H100.", "HSE06 saddle search and single point, in our DFT code, 4 runs (161 atoms): 25 to 47 s each on one H200.", "r²SCAN relaxation and single point, in our DFT code, 4 runs (161 atoms): 209 to 337 s each on 8 vCPUs (AMD EPYC, Intel Xeon).", "single points in HSE06, DD-PBE0, HISS, with the search for lower states, in our DFT code, 6 runs (161 atoms): 35 to 55 s each on one H200.", "HSE06 relaxation and single point, in our DFT code, 3 runs (161 atoms): 21 to 22 s each on one H200.", "the whole cell's rough r²SCAN force constants, by finite differences, in our DFT code, 6 runs (161 atoms): 142 to 185 s each on one H200.", "rough r²SCAN bands, with their saddles and descents, in our DFT code (161 atoms): 38 s on one H100.", "HSE06 relaxation and single point, in our DFT code (161 atoms): 34 s on one H100.", "the whole cell's rough r²SCAN force constants, by finite differences, in our DFT code, 5 runs (161 atoms): 155 to 177 s each on one H100.", "single points in r²SCAN, HSE06, DD-PBE0, HISS, with the search for lower states, in our DFT code, 9 runs (161 atoms): 38 to 122 s each on one H100."]}